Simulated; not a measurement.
{"series": "Au clusters on W(110)", "what_changes": "the number of atoms", "about": "These values are gathered from the members' own records, and the series may have further members that aren't given here. A pair of members is compared in the methods that have both. The methods disagree on it if two put it in opposite orders, each by more than any stated margin, and it's otherwise too close to tell if one is within that margin. Signs are counted likewise. A percentage is null where the mean size is within the margin. Agreement between methods doesn't show that they're right.", "quantities": [{"quantity": "heaped less flat, for the whole cluster (positive if flat is lower), in eV", "methods_and_checks": ["Slab DFT in our DFT code, on the lowest flat and heaped clusters that a search with learned potentials and DFT found. Each semilocal method relaxed those, and any hybrid's or VASP's values are single points. A positive binding is a gain. One that breaks or much stretches a bond of the slab counts as reacted, and is used only where no other was found, or where most clusters react. A cluster is heaped if an atom sits on top of others, or stands over 1.2 Å above one and clearly further from the slab, so an upright one counts. Any other is called flat, and can be tilted, puckered or even three-dimensional. Either may be a saddle. This method missed our own marks against measurements. In r²SCAN+rVV10, dimers' binding on metals had a median error of 47% (0.09 eV; always guessing the measured median gives 34%), too strong in 6 of 14, with the right sign in 10 of 11 changes over 0.1 eV. Lone atoms' binding, nearly all on metals, had a median error of 26% (0.53 eV; always guessing the measured median gives 15%), too strong in 21 of 26, with the right sign in 48 of 62 changes over 0.1 eV. Whether the flat cluster of six is the lower gave the observed wetting in 50 of 59 pairs, and wrongly said 'wets' in 9 and 'does not wet' in 0, while guessing that metals alone are wetted gets 50. No nitride, silica or passivated face was among these. The search can miss a form's lowest cluster, and the slab, its mesh or a sheet's cell can be too small. A search of twice the effort from another seed, on 25 random pairs whose surface mostly stays intact, ended over 0.1 eV lower for 8 of 129 structures and as much higher for 1 (by at most 1.2 eV, or 11% of that one's binding against free atoms). It found 6 forms that the first hadn't, and missed 3. With a denser mesh (and a metal one layer thicker) or a wider sheet, the binding per atom of 12 clusters of four against free atoms moved by at most 0.09 eV (2%). Heaped less flat moved by at most 0.11 eV (10% of its mean size), but for one case whose new search missed the lowest heap, by 2.0 eV."], "members": [{"member": "2 atoms", "r²SCAN+rVV10": 2.14, "RPBE": 1.54, "PBEsol": 2.05}, {"member": "3 atoms", "r²SCAN+rVV10": 1.22, "RPBE": 0.81, "PBEsol": 1.21}, {"member": "4 atoms", "note": "Its own record lists doubts.", "r²SCAN+rVV10": 0.81, "RPBE": 0.65, "PBEsol": 0.74}, {"member": "5 atoms", "note": "Its own record lists doubts.", "r²SCAN+rVV10": 0.74, "RPBE": 0.55, "PBEsol": 0.77}, {"member": "6 atoms", "note": "Its own record lists doubts.", "r²SCAN+rVV10": 0.75, "RPBE": 0.53, "PBEsol": 0.83}], "agreement": {"margin": 0.05, "all methods": {"on_each_member's_sign": {"agree": 5, "disagree": 0}, "on_each_pair's_order": {"agree": 7, "disagree": 1, "too_close_to_tell": 2}}, "RPBE against r²SCAN+rVV10": {"on_each_member's_sign": {"agree": 5, "disagree": 0}, "on_each_pair's_order": {"agree": 9, "disagree": 0, "too_close_to_tell": 1}, "mean_difference": -0.316, "mean_absolute_difference_as_percent_of_the_mean_size": 27.9, "mean_absolute_difference_in_changes_between_members_as_percent_of_their_mean_size": 33.6}, "PBEsol against r²SCAN+rVV10": {"on_each_member's_sign": {"agree": 5, "disagree": 0}, "on_each_pair's_order": {"agree": 7, "disagree": 1, "too_close_to_tell": 2}, "mean_difference": -0.012, "mean_absolute_difference_as_percent_of_the_mean_size": 4.9, "mean_absolute_difference_in_changes_between_members_as_percent_of_their_mean_size": 13.5}}}, {"quantity": "binding of the last atom, against a lone adatom, in eV", "methods_and_checks": ["Slab DFT in our DFT code, on the lowest flat and heaped clusters that a search with learned potentials and DFT found. Each semilocal method relaxed those, and any hybrid's or VASP's values are single points. A positive binding is a gain. One that breaks or much stretches a bond of the slab counts as reacted, and is used only where no other was found, or where most clusters react. A cluster is heaped if an atom sits on top of others, or stands over 1.2 Å above one and clearly further from the slab, so an upright one counts. Any other is called flat, and can be tilted, puckered or even three-dimensional. Either may be a saddle. This method missed our own marks against measurements. In r²SCAN+rVV10, dimers' binding on metals had a median error of 47% (0.09 eV; always guessing the measured median gives 34%), too strong in 6 of 14, with the right sign in 10 of 11 changes over 0.1 eV. Lone atoms' binding, nearly all on metals, had a median error of 26% (0.53 eV; always guessing the measured median gives 15%), too strong in 21 of 26, with the right sign in 48 of 62 changes over 0.1 eV. Whether the flat cluster of six is the lower gave the observed wetting in 50 of 59 pairs, and wrongly said 'wets' in 9 and 'does not wet' in 0, while guessing that metals alone are wetted gets 50. No nitride, silica or passivated face was among these. The search can miss a form's lowest cluster, and the slab, its mesh or a sheet's cell can be too small. A search of twice the effort from another seed, on 25 random pairs whose surface mostly stays intact, ended over 0.1 eV lower for 8 of 129 structures and as much higher for 1 (by at most 1.2 eV, or 11% of that one's binding against free atoms). It found 6 forms that the first hadn't, and missed 3. With a denser mesh (and a metal one layer thicker) or a wider sheet, the binding per atom of 12 clusters of four against free atoms moved by at most 0.09 eV (2%). Heaped less flat moved by at most 0.11 eV (10% of its mean size), but for one case whose new search missed the lowest heap, by 2.0 eV."], "members": [{"member": "2 atoms", "r²SCAN+rVV10": 0.05, "RPBE": -0.03, "PBEsol": 0.06}, {"member": "3 atoms", "r²SCAN+rVV10": 0.03, "RPBE": -0.16, "PBEsol": 0.08}, {"member": "4 atoms", "note": "Its own record lists doubts.", "r²SCAN+rVV10": 0.09, "RPBE": 0.04, "PBEsol": 0.05}, {"member": "5 atoms", "note": "Its own record lists doubts.", "r²SCAN+rVV10": 0.06, "RPBE": -0.19, "PBEsol": 0.2}, {"member": "6 atoms", "note": "Its own record lists doubts.", "r²SCAN+rVV10": 0.14, "RPBE": -0.11, "PBEsol": 0.19}], "agreement": {"margin": 0.05, "all methods": {"on_each_member's_sign": {"agree": 0, "disagree": 3, "too_close_to_tell": 2}, "on_each_pair's_order": {"agree": 0, "disagree": 4, "too_close_to_tell": 6}}, "RPBE against r²SCAN+rVV10": {"on_each_member's_sign": {"agree": 0, "disagree": 2, "too_close_to_tell": 3}, "on_each_pair's_order": {"agree": 2, "disagree": 1, "too_close_to_tell": 7}, "mean_difference": -0.164, "mean_absolute_difference_as_percent_of_the_mean_size": 221.6, "mean_absolute_difference_in_changes_between_members_as_percent_of_their_mean_size": 219.2}, "PBEsol against r²SCAN+rVV10": {"on_each_member's_sign": {"agree": 2, "disagree": 0, "too_close_to_tell": 3}, "on_each_pair's_order": {"agree": 2, "disagree": 0, "too_close_to_tell": 8}, "mean_difference": 0.042, "mean_absolute_difference_as_percent_of_the_mean_size": 78.4, "mean_absolute_difference_in_changes_between_members_as_percent_of_their_mean_size": 153.8}}}, {"quantity": "energy per atom over the bulk metal, in eV", "methods_and_checks": ["Slab DFT in our DFT code, on the lowest flat and heaped clusters that a search with learned potentials and DFT found. Each semilocal method relaxed those, and any hybrid's or VASP's values are single points. A positive binding is a gain. One that breaks or much stretches a bond of the slab counts as reacted, and is used only where no other was found, or where most clusters react. A cluster is heaped if an atom sits on top of others, or stands over 1.2 Å above one and clearly further from the slab, so an upright one counts. Any other is called flat, and can be tilted, puckered or even three-dimensional. Either may be a saddle. This method missed our own marks against measurements. In r²SCAN+rVV10, dimers' binding on metals had a median error of 47% (0.09 eV; always guessing the measured median gives 34%), too strong in 6 of 14, with the right sign in 10 of 11 changes over 0.1 eV. Lone atoms' binding, nearly all on metals, had a median error of 26% (0.53 eV; always guessing the measured median gives 15%), too strong in 21 of 26, with the right sign in 48 of 62 changes over 0.1 eV. Whether the flat cluster of six is the lower gave the observed wetting in 50 of 59 pairs, and wrongly said 'wets' in 9 and 'does not wet' in 0, while guessing that metals alone are wetted gets 50. No nitride, silica or passivated face was among these. The search can miss a form's lowest cluster, and the slab, its mesh or a sheet's cell can be too small. A search of twice the effort from another seed, on 25 random pairs whose surface mostly stays intact, ended over 0.1 eV lower for 8 of 129 structures and as much higher for 1 (by at most 1.2 eV, or 11% of that one's binding against free atoms). It found 6 forms that the first hadn't, and missed 3. With a denser mesh (and a metal one layer thicker) or a wider sheet, the binding per atom of 12 clusters of four against free atoms moved by at most 0.09 eV (2%). Heaped less flat moved by at most 0.11 eV (10% of its mean size), but for one case whose new search missed the lowest heap, by 2.0 eV."], "members": [{"member": "2 atoms", "r²SCAN+rVV10": -0.42, "RPBE": -0.71, "PBEsol": -0.42}, {"member": "3 atoms", "r²SCAN+rVV10": -0.42, "RPBE": -0.66, "PBEsol": -0.44}, {"member": "4 atoms", "note": "Its own record lists doubts.", "r²SCAN+rVV10": -0.43, "RPBE": -0.69, "PBEsol": -0.44}, {"member": "5 atoms", "note": "Its own record lists doubts.", "r²SCAN+rVV10": -0.44, "RPBE": -0.66, "PBEsol": -0.47}, {"member": "6 atoms", "note": "Its own record lists doubts.", "r²SCAN+rVV10": -0.45, "RPBE": -0.65, "PBEsol": -0.49}], "agreement": {"margin": 0.04, "all methods": {"on_each_member's_sign": {"agree": 5, "disagree": 0}, "on_each_pair's_order": {"agree": 0, "disagree": 2, "too_close_to_tell": 8}}, "RPBE against r²SCAN+rVV10": {"on_each_member's_sign": {"agree": 5, "disagree": 0}, "on_each_pair's_order": {"agree": 0, "disagree": 0, "too_close_to_tell": 10}, "mean_difference": -0.242, "mean_absolute_difference_as_percent_of_the_mean_size": 56.0, "mean_absolute_difference_in_changes_between_members_as_percent_of_their_mean_size": null}, "PBEsol against r²SCAN+rVV10": {"on_each_member's_sign": {"agree": 5, "disagree": 0}, "on_each_pair's_order": {"agree": 0, "disagree": 0, "too_close_to_tell": 10}, "mean_difference": -0.02, "mean_absolute_difference_as_percent_of_the_mean_size": 4.6, "mean_absolute_difference_in_changes_between_members_as_percent_of_their_mean_size": null}}}]}